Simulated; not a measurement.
{"series": "The ideal strength of C11b crystals in tension along [1 0 0]", "what_changes": "the crystal", "about": "These values are gathered from the members' own records, and the series may have further members that aren't given here. A pair of members is compared in the methods that have both. The methods disagree on it if two put it in opposite orders, each by more than any stated margin, and it's otherwise too close to tell if one is within that margin. Signs are counted likewise. A percentage is null where the mean size is within the margin. Agreement between methods doesn't show that they're right.", "quantities": [{"quantity": "the peak stress, in GPa", "methods_and_checks": ["The ideal strength is the first peak of the true stress against the engineering strain, along a path that keeps the cell's periodicity and the symmetry that the load leaves. It is an upper bound for a crystal with no defects, and real ones usually fail far below it. Each functional followed its own path in VASP 6.6.1 (a patched build). On the cases calculated so far, the main method missed its check against published measurements, most of them taken from abstracts or at second hand: the limit in tension should be at least the strength of the best whiskers, nanowires and sheets, and was 2.4 times that at the median of 31 axes. But it was over 10% below in 5, mostly fcc metals along [1 1 0], whose measurements are themselves doubtful. Over all, the order was right in 84% of the pairs whose measurements differ by over 30%."], "members": [{"member": "C11b MoSi2", "note": "In r²SCAN the path becomes unstable at about 14.7% strain and 38.8 GPa, which is 96% of its highest stress, by a soft phonon at q = (0.5, 0.5, 0). Beyond that the crystal would leave this path. It may fail there, or turn into a less symmetric form that carries more, which wasn't followed.", "r2SCAN": 40.5, "PBEsol": 36.6, "RPBE": 34.2}, {"member": "C11b WSi2", "note": "In r²SCAN the path becomes unstable at about 13.5% strain and 38.3 GPa, which is 95% of its highest stress, by a soft phonon at q = (0.5, 0.5, 0). Beyond that the crystal would leave this path. It may fail there, or turn into a less symmetric form that carries more, which wasn't followed.", "r2SCAN": 40.4, "PBEsol": 36.2, "RPBE": 33.5}], "agreement": {"margin": 0.2, "all methods": {"on_each_member's_sign": {"agree": 2, "disagree": 0}, "on_each_pair's_order": {"agree": 0, "disagree": 0, "too_close_to_tell": 1}}, "PBEsol against r2SCAN": {"on_each_member's_sign": {"agree": 2, "disagree": 0}, "on_each_pair's_order": {"agree": 0, "disagree": 0, "too_close_to_tell": 1}, "mean_difference": -4.05, "mean_absolute_difference_as_percent_of_the_mean_size": 10.0, "mean_absolute_difference_in_changes_between_members_as_percent_of_their_mean_size": null}, "RPBE against r2SCAN": {"on_each_member's_sign": {"agree": 2, "disagree": 0}, "on_each_pair's_order": {"agree": 0, "disagree": 0, "too_close_to_tell": 1}, "mean_difference": -6.6, "mean_absolute_difference_as_percent_of_the_mean_size": 16.3, "mean_absolute_difference_in_changes_between_members_as_percent_of_their_mean_size": null}}}, {"quantity": "the strain at the peak, in per cent", "methods_and_checks": ["The ideal strength is the first peak of the true stress against the engineering strain, along a path that keeps the cell's periodicity and the symmetry that the load leaves. It is an upper bound for a crystal with no defects, and real ones usually fail far below it. Each functional followed its own path in VASP 6.6.1 (a patched build). On the cases calculated so far, the main method missed its check against published measurements, most of them taken from abstracts or at second hand: the limit in tension should be at least the strength of the best whiskers, nanowires and sheets, and was 2.4 times that at the median of 31 axes. But it was over 10% below in 5, mostly fcc metals along [1 1 0], whose measurements are themselves doubtful. Over all, the order was right in 84% of the pairs whose measurements differ by over 30%."], "members": [{"member": "C11b MoSi2", "note": "In r²SCAN the path becomes unstable at about 14.7% strain and 38.8 GPa, which is 96% of its highest stress, by a soft phonon at q = (0.5, 0.5, 0). Beyond that the crystal would leave this path. It may fail there, or turn into a less symmetric form that carries more, which wasn't followed.", "r2SCAN": 16.4, "PBEsol": 15.0, "RPBE": 15.0}, {"member": "C11b WSi2", "note": "In r²SCAN the path becomes unstable at about 13.5% strain and 38.3 GPa, which is 95% of its highest stress, by a soft phonon at q = (0.5, 0.5, 0). Beyond that the crystal would leave this path. It may fail there, or turn into a less symmetric form that carries more, which wasn't followed.", "r2SCAN": 15.7, "PBEsol": 14.2, "RPBE": 13.8}], "agreement": {"margin": 2.0, "all methods": {"on_each_member's_sign": {"agree": 2, "disagree": 0}, "on_each_pair's_order": {"agree": 0, "disagree": 0, "too_close_to_tell": 1}}, "PBEsol against r2SCAN": {"on_each_member's_sign": {"agree": 2, "disagree": 0}, "on_each_pair's_order": {"agree": 0, "disagree": 0, "too_close_to_tell": 1}, "mean_difference": -1.45, "mean_absolute_difference_as_percent_of_the_mean_size": 9.0, "mean_absolute_difference_in_changes_between_members_as_percent_of_their_mean_size": null}, "RPBE against r2SCAN": {"on_each_member's_sign": {"agree": 2, "disagree": 0}, "on_each_pair's_order": {"agree": 0, "disagree": 0, "too_close_to_tell": 1}, "mean_difference": -1.65, "mean_absolute_difference_as_percent_of_the_mean_size": 10.3, "mean_absolute_difference_in_changes_between_members_as_percent_of_their_mean_size": null}}}]}